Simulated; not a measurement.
{"formula": "FrAg3S2", "space_group": "P-3m1", "property": "Bader charges", "method": {"name": "r²SCAN+rVV10, with Bader's analysis of the density", "program": "our DFT code", "known_error": "In our tests on over 100 crystals, our DFT code's and VASP's mean charges of an element differed by 0.01 e in the median, and by about 0.3 e at most, in perchlorates, where our DFT code's match a calculation with all the electrons."}, "notes": ["A Bader charge is not an oxidation state: in a salt it's usually smaller, and in an alloy it also counts how the atoms share the space.", "Our own script averages the atoms' charges, and gives any maximum of the density on a bond between two like atoms of a non-metal or metalloid to those atoms.", "The values leave out spin–orbit coupling.", "The remaining notes are on the crystal's structure and ground state.", "Nearly all the compounds of Fr from which the hull is built are copies of like elements' compounds, so a missing competing phase is likelier than usual.", "r²SCAN+rVV10 puts Cu's and Ag's filled d levels too high, so such a compound's gap is typically 0.6 to 1.1 eV too narrow, and can close."], "structure": {"cell": {"a": 5.943, "c": 5.878}, "sites": [["Fr", "1a", 0, 0, 0], ["Ag", "3f", 0.5, 0, 0.5], ["S", "2d", "1/3", "2/3", 0.2197]], "relaxed_in": "r²SCAN+rVV10", "starting_structure": "a guess, made by putting other elements into another crystal's structure, with its cell estimated from like compounds, by learned potentials and a fit to DFT's volumes"}, "values": {"mean_charges_e": {"Fr": 0.82, "Ag": 0.22, "S": -0.75}, "mean_basin_volumes_Å3": {"Fr": 42.3, "Ag": 26.3, "S": 29.2}}, "ground_state": {"method": "r²SCAN+rVV10", "program": "our DFT code", "energy_above_hull_meV_per_atom": 19, "magnetic_order": "none"}, "notes_on_the_results": {"notes": ["The remaining notes are on the crystal's structure and ground state.", "The crystal lies 19 meV per atom above another structure of this formula, one built by analogy with a form of CsAg₃S₂, in space group C2/m."]}, "run_times": {"this_property": ["Our DFT code, r²SCAN+rVV10 single point with Bader charges (6 atoms, 336 k-points): 29 s on 4 vCPUs (Intel Xeon)."]}}